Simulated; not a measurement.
{"series": "Adsorption of compounds of Mo on bare monoclinic HfO₂(001)", "what_changes": "the ligands", "about": "These values are gathered from the members' own records, and the series may have further members that aren't given here. A pair of members is compared in the methods that have both. The methods disagree on it if two put it in opposite orders, each by more than any stated margin, and it's otherwise too close to tell if one is within that margin. Signs are counted likewise. A percentage is null where the mean size is within the margin. Agreement between methods doesn't show that they're right.", "quantities": [{"quantity": "adsorption energy, in eV", "methods_and_checks": ["Plane-wave PAW DFT, with one adsorbate in a periodic slab's cell. A learned potential proposed the poses, r²SCAN+rVV10 relaxed the best, and the other functionals took its lowest structure, which they relaxed again on metals and left as it was elsewhere, so another form may be lower in them. Each value is for the lowest structure found in which the adsorbate stays whole, counted from the clean slab and the free adsorbate, and is negative for binding. A member that reacted in every start, or in effect in its lowest structure, is missing. Reactions weren't searched for and no barrier was calculated, so a member with no remark on a lower product may be only metastable too. Members can also differ in their cell, as each one's coverage shows, and unlike surfaces in their slab's thickness and in how fully they're ended."], "members": [{"member": "MoO2Cl2", "note": "0.9 per nm²; O bonded to the surface's Hf at 2.03 Å, with 1 Mo–Cl bond much stretched, with 1 Hf–O bond of the slab opened; counted from a metastable form of the clean slab; the search also met a lower product of a reaction, at -4.39 eV in r²SCAN+rVV10; its class is unchecked against measurements; its own record has a doubt", "r²SCAN+rVV10": -3.91, "rev-vdW-DF2": -3.29, "RPBE-D3": -2.84, "HSE06-D3": -4.04, "ωB97M-V": -3.91}, {"member": "MoCl5", "note": "0.9 per nm²; Mo bonded to the surface's O at 1.78 Å; counted from a metastable form of the clean slab; its class is unchecked against measurements", "r²SCAN+rVV10": -3.83, "rev-vdW-DF2": -3.12, "RPBE-D3": -2.62, "HSE06-D3": -3.98, "ωB97M-V": -4.03}, {"member": "MoF6", "note": "0.9 per nm²; Mo bonded to the surface's O at 1.79 Å, with 1 Mo–F bond much stretched, with 1 Hf–O bond of the slab opened; counted from a metastable form of the clean slab; the search also met a lower product of a reaction, at -5.73 eV in r²SCAN+rVV10; its class is unchecked against measurements; its own record has a doubt", "r²SCAN+rVV10": -3.1, "rev-vdW-DF2": -2.37, "RPBE-D3": -1.82, "HSE06-D3": -2.93, "ωB97M-V": -3.19}, {"member": "Mo(CO)6", "note": "0.9 per nm²; O bonded to the surface's Hf at 2.08 Å, with 2 Hf–O bonds of the slab opened; counted from a metastable form of the clean slab; its class is unchecked against measurements", "r²SCAN+rVV10": -2.29, "rev-vdW-DF2": -1.71, "RPBE-D3": -1.28, "HSE06-D3": -2.53, "ωB97M-V": -2.15}], "agreement": {"margin": 0.05, "all methods": {"on_each_member's_sign": {"agree": 4, "disagree": 0}, "on_each_pair's_order": {"agree": 5, "disagree": 1}}, "rev-vdW-DF2 against r²SCAN+rVV10": {"on_each_member's_sign": {"agree": 4, "disagree": 0}, "on_each_pair's_order": {"agree": 6, "disagree": 0}, "mean_difference": 0.66, "mean_absolute_difference_as_percent_of_the_mean_size": 20.1, "mean_absolute_difference_in_changes_between_members_as_percent_of_their_mean_size": 9.7}, "RPBE-D3 against r²SCAN+rVV10": {"on_each_member's_sign": {"agree": 4, "disagree": 0}, "on_each_pair's_order": {"agree": 6, "disagree": 0}, "mean_difference": 1.14, "mean_absolute_difference_as_percent_of_the_mean_size": 34.8, "mean_absolute_difference_in_changes_between_members_as_percent_of_their_mean_size": 17.0}, "HSE06-D3 against r²SCAN+rVV10": {"on_each_member's_sign": {"agree": 4, "disagree": 0}, "on_each_pair's_order": {"agree": 6, "disagree": 0}, "mean_difference": -0.0875, "mean_absolute_difference_as_percent_of_the_mean_size": 5.3, "mean_absolute_difference_in_changes_between_members_as_percent_of_their_mean_size": 22.4}, "ωB97M-V against r²SCAN+rVV10": {"on_each_member's_sign": {"agree": 4, "disagree": 0}, "on_each_pair's_order": {"agree": 5, "disagree": 1}, "mean_difference": -0.0375, "mean_absolute_difference_as_percent_of_the_mean_size": 3.3, "mean_absolute_difference_in_changes_between_members_as_percent_of_their_mean_size": 19.9}}}]}